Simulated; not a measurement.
{"material": "rock-salt SrO with 8 Be for Sr in 16 formula units, with its cations in a quasi-random order, stress-free", "wanted": "its permittivity, soft modes and gap, as a capacitor's dielectric", "method": "Plane-wave PAW PBEsol in VASP 6.6.1, at 600 eV, in a periodic cell of Sr₈Be₈O₁₆, after a search with the learned potential PET-MAD.", "no_result": "In the search with the learned potential it turned into another structure from every start, so DFT didn't relax it.", "run_times": ["a search with the learned potential PET-MAD, 2 runs (32 atoms): 208 to 302 s each on 16 vCPUs (Intel Xeon).", "a search with the learned potential PET-MAD (32 atoms): 254 s on 32 vCPUs (Intel Xeon)."]}